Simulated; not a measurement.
{"material": "amorphous Si₇₇La₂₃ oxynitride with 23% N", "family": "silicate, aluminate and oxynitride glasses", "design": {"Al": 0, "Mg": 0, "Sr": 0, "La": 23, "Y": 0, "Sc": 0, "Ta": 0, "Ti": 0, "nitrogen": 23}, "nominal_atomic_percent": {"Si": 28.62, "La": 8.55, "O": 48.38, "N": 14.45}, "method": "One small cell of this glass, which a learned potential quenched from the melt. r²SCAN in the DFT code relaxed the atoms without spin, in a cell whose volume the potential had set, and HSE06 was run on the result. A gap lies between a cell's highest filled and lowest empty levels at Γ, so tail and defect states count. The formation energy is from the elements' crystals and O₂ and N₂ molecules, with no correction. The quench is many orders of magnitude faster than any real melt's, and the glass has no hydrogen or pores, so a deposited film may be denser or lighter. This composition may crystallise, unmix or lose nitrogen when it is really melted.", "check_against_measurements": "None of these values has been checked against measurements.", "atoms_in_the_cell": {"La": 7, "N": 11, "O": 38, "Si": 22}, "shows_crystalline_order": false, "formation_energy_ev_per_atom": -2.68, "r2scan_gap_ev": 3.373, "hse06_gap_ev": 4.491, "relaxation": {"converged": true, "steps": 7, "energy_change_ev": -0.137, "largest_force_left_ev_per_angstrom": 0.067}, "structure_from_the_learned_potential": {"cubic_cell_side_angstrom": 10.283, "positions_angstrom": {"La": [[2.893, 1.506, 9.283], [4.743, 6.497, 9.974], [10.173, 2.422, 6.434], [8.969, 6.036, 1.316], [9.177, 1.677, 0.187], [3.969, 8.125, 3.473], [0.416, 8.786, 5.707]], "N": [[6.285, 1.004, 5.422], [0.003, 6.54, 6.397], [1.84, 9.462, 3.313], [8.08, 9.33, 4.351], [6.965, 2.796, 0.717], [4.037, 4.519, 8.604], [7.718, 4.469, 2.776], [8.706, 2.024, 4.254], [9.998, 7.751, 2.886], [9.304, 5.714, 9.063], [2.754, 9.28, 8.836]], "O": [[5.529, 2.454, 7.672], [4.962, 8.192, 7.798], [0.432, 0.312, 9.234], [1.392, 2.212, 0.69], [7.684, 8.236, 1.756], [8.941, 0.479, 6.356], [6.743, 4.719, 8.488], [3.945, 5.416, 4.012], [6.849, 8.251, 9.548], [5.748, 7.954, 4.754], [8.086, 6.629, 4.848], [6.684, 5.664, 0.747], [0.323, 8.07, 8.462], [4.535, 1.355, 0.477], [7.44, 8.158, 6.844], [6.95, 0.213, 0.717], [4.185, 0.341, 7.076], [2.253, 4.253, 2.247], [5.396, 4.693, 6.237], [4.927, 4.177, 1.896], [1.693, 3.133, 7.951], [3.55, 6.429, 1.706], [8.91, 3.001, 8.561], [5.845, 1.402, 2.8], [1.171, 8.637, 0.661], [2.791, 4.532, 6.135], [9.755, 4.513, 4.51], [4.403, 2.902, 4.627], [1.457, 0.743, 5.541], [6.577, 0.067, 8.012], [3.862, 0.457, 4.182], [8.491, 4.569, 6.639], [10.034, 3.344, 2.221], [1.821, 1.998, 3.343], [2.793, 8.495, 6.107], [5.126, 8.524, 1.28], [9.647, 10.068, 2.072], [1.712, 5.796, 8.35]], "Si": [[9.167, 5.634, 5.574], [6.503, 8.736, 8.014], [5.433, 4.082, 7.772], [8.735, 8.886, 2.85], [1.173, 9.15, 9.362], [4.15, 4.374, 5.257], [0.711, 8.964, 2.19], [3.657, 5.009, 2.432], [8.869, 3.491, 3.485], [8.375, 4.529, 8.302], [5.138, 1.499, 4.231], [5.97, 1.529, 1.155], [7.997, 0.722, 5.027], [0.209, 6.454, 8.081], [7.266, 7.996, 5.201], [6.569, 8.927, 0.764], [1.351, 2.917, 2.117], [2.554, 4.513, 7.784], [3.566, 9.081, 7.393], [6.578, 4.211, 1.558], [5.692, 0.996, 7.014], [2.208, 0.619, 4.107]]}}, "structure_relaxed_by_dft": {"cubic_cell_side_angstrom": 10.283, "positions_angstrom": {"La": [[2.87, 1.475, 9.296], [4.649, 6.574, 9.95], [10.221, 2.451, 6.375], [8.93, 6.041, 1.29], [9.184, 1.676, 0.176], [3.966, 8.152, 3.473], [0.443, 8.802, 5.731]], "N": [[6.296, 1.013, 5.424], [0.026, 6.513, 6.425], [1.801, 9.479, 3.358], [8.11, 9.349, 4.329], [6.948, 2.821, 0.722], [4.062, 4.535, 8.642], [7.712, 4.52, 2.736], [8.686, 2.072, 4.252], [10.009, 7.745, 2.836], [9.341, 5.609, 9.073], [2.717, 9.243, 8.758]], "O": [[5.513, 2.45, 7.696], [4.982, 8.208, 7.774], [0.432, 0.269, 9.254], [1.36, 2.148, 0.732], [7.676, 8.258, 1.74], [8.986, 0.492, 6.313], [6.77, 4.684, 8.481], [3.903, 5.404, 4.041], [6.849, 8.266, 9.534], [5.773, 7.991, 4.723], [8.094, 6.643, 4.871], [6.573, 5.675, 0.728], [0.276, 8.006, 8.554], [4.526, 1.331, 0.484], [7.457, 8.199, 6.826], [6.948, 0.228, 0.722], [4.19, 0.34, 7.084], [2.244, 4.238, 2.221], [5.395, 4.682, 6.251], [4.91, 4.119, 1.962], [1.688, 3.148, 8.024], [3.545, 6.413, 1.732], [8.889, 2.925, 8.51], [5.844, 1.4, 2.796], [1.258, 8.668, 0.684], [2.794, 4.472, 6.18], [9.749, 4.544, 4.479], [4.421, 2.912, 4.617], [1.506, 0.738, 5.592], [6.586, 0.087, 8.014], [3.859, 0.474, 4.185], [8.517, 4.539, 6.62], [10.013, 3.363, 2.199], [1.767, 2.015, 3.392], [2.875, 8.464, 6.032], [5.109, 8.537, 1.239], [9.654, 10.084, 2.04], [1.766, 5.827, 8.383]], "Si": [[9.179, 5.635, 5.581], [6.511, 8.757, 8.003], [5.441, 4.081, 7.791], [8.754, 8.894, 2.82], [1.168, 9.111, 9.364], [4.14, 4.365, 5.286], [0.716, 8.99, 2.182], [3.652, 4.984, 2.46], [8.85, 3.527, 3.462], [8.388, 4.463, 8.277], [5.143, 1.502, 4.227], [5.959, 1.551, 1.14], [8.015, 0.745, 5.011], [0.222, 6.406, 8.111], [7.282, 8.016, 5.186], [6.559, 8.942, 0.753], [1.325, 2.909, 2.128], [2.566, 4.502, 7.837], [3.578, 9.073, 7.344], [6.535, 4.235, 1.555], [5.686, 1.007, 7.016], [2.207, 0.64, 4.135]]}}, "run_times": ["a learned potential's quench at 7 K/ps in LAMMPS, 4 melts to a run, 4 runs (401 atoms): 3,558 to 3,766 s each on 4 vCPUs (AMD EPYC).", "a learned potential's quench of 6 small cells in LAMMPS (78 atoms): 194 s on 4 vCPUs (AMD EPYC).", "r²SCAN relaxation, 6 runs (78 to 81 atoms): 38 to 100 s each on 16 vCPUs (Intel Xeon).", "r²SCAN single point, 6 runs (78 to 81 atoms): 7 to 17 s each on 16 vCPUs (Intel Xeon).", "HSE06 single point, 6 runs (78 to 81 atoms): 18 to 33 s each on 16 vCPUs (Intel Xeon)."]}